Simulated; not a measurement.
{"material": "amorphous Si₄₈Y₂₇Mg₂₅ oxide", "family": "silicate, aluminate and oxynitride glasses", "design": {"Al": 0, "Mg": 25, "Sr": 0, "La": 0, "Y": 27, "Sc": 0, "Ta": 0, "Ti": 0, "nitrogen": 0}, "nominal_atomic_percent": {"Si": 18.36, "Y": 10.32, "Mg": 9.56, "O": 61.76}, "method": "One small cell of this glass, which a learned potential quenched from the melt. r²SCAN in the DFT code relaxed the atoms without spin, in a cell whose volume the potential had set, and HSE06 was run on the result. A gap lies between a cell's highest filled and lowest empty levels at Γ, so tail and defect states count. The formation energy is from the elements' crystals and O₂ and N₂ molecules, with no correction. The quench is many orders of magnitude faster than any real melt's, and the glass has no hydrogen or pores, so a deposited film may be denser or lighter. This composition may crystallise or unmix when it is really melted.", "check_against_measurements": "None of these values has been checked against measurements.", "atoms_in_the_cell": {"Mg": 7, "O": 47, "Si": 14, "Y": 8}, "shows_crystalline_order": false, "formation_energy_ev_per_atom": -3.188, "r2scan_gap_ev": 4.63, "hse06_gap_ev": 5.71, "relaxation": {"converged": true, "steps": 5, "energy_change_ev": -0.076, "largest_force_left_ev_per_angstrom": 0.036}, "structure_from_the_learned_potential": {"cubic_cell_side_angstrom": 9.972, "positions_angstrom": {"Mg": [[0.413, 1.611, 3.268], [4.333, 6.655, 5.219], [4.556, 3.718, 7.217], [0.945, 6.229, 7.688], [8.728, 8.344, 7.617], [4.833, 3.535, 1.354], [2.085, 2.795, 6.054]], "O": [[5.824, 6.653, 3.971], [1.227, 5.24, 9.38], [6.551, 0.516, 6.519], [1.956, 7.104, 6.147], [8.709, 1.355, 0.058], [9.449, 0.982, 4.979], [9.098, 0.381, 7.615], [9.589, 3.57, 1.365], [1.75, 8.233, 3.828], [7.459, 8.014, 6.05], [3.517, 0.891, 3.681], [3.429, 8.47, 1.874], [1.75, 5.14, 2.069], [9.228, 5.424, 6.883], [5.15, 5.697, 6.705], [4.632, 1.992, 8.358], [4.055, 2.859, 5.486], [9.962, 2.784, 6.795], [3.771, 6.943, 8.655], [7.769, 5.82, 2.649], [1.089, 7.708, 1.208], [7.786, 3.465, 8.111], [6.332, 9.607, 4.137], [2.671, 5.696, 4.307], [5.14, 5.55, 1.643], [7.791, 3.768, 5.496], [6.101, 9.787, 0.066], [5.789, 4.914, 8.899], [4.21, 1.64, 0.913], [1.349, 3.265, 4.155], [3.547, 4.344, 0.008], [6.292, 7.461, 8.694], [6.41, 7.8, 1.517], [5.672, 2.259, 3.268], [2.583, 4.106, 7.461], [3.62, 3.574, 3.01], [8.385, 1.738, 2.649], [8.219, 5.598, 9.754], [0.009, 6.317, 4.268], [1.627, 0.838, 6.562], [8.382, 8.528, 9.635], [7.003, 3.218, 0.562], [2.822, 0.013, 9.17], [0.711, 8.18, 8.142], [1.112, 0.184, 2.008], [4.727, 8.481, 6.061], [2.044, 2.39, 9.368]], "Si": [[0.028, 1.111, 6.491], [6.221, 9.083, 5.691], [1.854, 8.732, 2.271], [7.258, 4.428, 9.385], [3.48, 1.49, 9.447], [6.828, 8.336, 0.013], [2.244, 4.366, 3.37], [8.463, 2.461, 1.208], [2.261, 4.001, 9.071], [5.211, 6.335, 8.201], [6.256, 6.395, 2.419], [4.183, 2.313, 3.962], [8.746, 3.889, 6.813], [1.465, 6.85, 4.632]], "Y": [[0.358, 9.719, 9.764], [6.919, 1.232, 8.588], [5.022, 0.003, 2.256], [9.687, 5.73, 1.369], [7.332, 1.675, 4.557], [3.118, 6.399, 0.757], [2.739, 8.901, 7.278], [7.894, 6.064, 4.915]]}}, "structure_relaxed_by_dft": {"cubic_cell_side_angstrom": 9.972, "positions_angstrom": {"Mg": [[0.422, 1.596, 3.299], [4.344, 6.673, 5.213], [4.541, 3.719, 7.219], [1.039, 6.215, 7.687], [8.764, 8.331, 7.588], [4.82, 3.534, 1.374], [2.087, 2.832, 6.061]], "O": [[5.844, 6.676, 3.96], [1.211, 5.233, 9.403], [6.582, 0.501, 6.527], [1.993, 7.122, 6.139], [8.702, 1.333, 0.067], [9.454, 1.0, 4.993], [9.134, 0.369, 7.612], [9.597, 3.575, 1.301], [1.739, 8.218, 3.818], [7.475, 8.005, 6.048], [3.526, 0.906, 3.691], [3.422, 8.478, 1.891], [1.722, 5.173, 2.106], [9.271, 5.435, 6.906], [5.153, 5.694, 6.682], [4.616, 1.994, 8.357], [4.055, 2.863, 5.491], [0.003, 2.797, 6.826], [3.737, 6.893, 8.635], [7.775, 5.791, 2.648], [1.081, 7.737, 1.188], [7.777, 3.469, 8.106], [6.34, 9.622, 4.142], [2.678, 5.673, 4.34], [5.141, 5.549, 1.653], [7.824, 3.771, 5.507], [6.07, 9.755, 0.028], [5.735, 4.87, 8.876], [4.195, 1.637, 0.919], [1.334, 3.269, 4.17], [3.516, 4.327, 0.063], [6.256, 7.429, 8.691], [6.447, 7.783, 1.504], [5.668, 2.297, 3.269], [2.569, 4.136, 7.495], [3.585, 3.568, 3.002], [8.401, 1.775, 2.646], [8.147, 5.605, 9.762], [0.021, 6.313, 4.289], [1.641, 0.859, 6.536], [8.368, 8.524, 9.576], [6.998, 3.206, 0.56], [2.805, 0.013, 9.173], [0.744, 8.173, 8.138], [1.111, 0.189, 2.02], [4.748, 8.487, 6.06], [2.035, 2.383, 9.361]], "Si": [[0.043, 1.13, 6.499], [6.241, 9.08, 5.69], [1.844, 8.735, 2.271], [7.217, 4.415, 9.377], [3.469, 1.488, 9.45], [6.818, 8.313, 9.961], [2.223, 4.369, 3.38], [8.473, 2.47, 1.189], [2.248, 3.995, 9.106], [5.184, 6.312, 8.184], [6.274, 6.39, 2.416], [4.181, 2.332, 3.966], [8.768, 3.91, 6.826], [1.479, 6.842, 4.635]], "Y": [[0.378, 9.716, 9.769], [6.921, 1.215, 8.596], [4.995, 0.016, 2.259], [9.676, 5.723, 1.334], [7.336, 1.668, 4.543], [3.105, 6.399, 0.761], [2.745, 8.94, 7.252], [7.907, 6.064, 4.908]]}}, "run_times": ["a learned potential's quench at 7 K/ps in LAMMPS, 4 melts to a run, 4 runs (398 to 400 atoms): 3,096 to 3,629 s each on 4 vCPUs (AMD EPYC, Intel Xeon).", "a learned potential's quench of 6 small cells in LAMMPS (81 atoms): 223 s on 4 vCPUs (AMD EPYC).", "r²SCAN relaxation, 6 runs (76 to 81 atoms): 20 to 50 s each on 16 vCPUs (Intel Xeon).", "r²SCAN single point, 6 runs (76 to 81 atoms): 7 to 13 s each on 16 vCPUs (Intel Xeon).", "HSE06 single point, 6 runs (76 to 81 atoms): 16 to 30 s each on 16 vCPUs (Intel Xeon)."]}